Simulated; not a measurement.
{"property": "how strain changes a point defect's energies", "host": "wurtzite AlN", "formula": "AlN", "defect": "Ga on a site of Al paired with O on a site of N", "symbol": "Ga_Al–O_N", "method": "Plane-wave PAW DFT, in a supercell of 160 sites with one k-point away from Γ, Gaussian smearing of 0.01 eV and no symmetry, at 0 K and without vibrations, dispersion or spin–orbit coupling. Each charge starts from its own lowest site, structure and spin, which a search of many sites, rebonded shapes and random moves had found in r²SCAN and HSE06, without strain and with an older build. HSE06 relaxed the atoms to 0.005 eV/Å without strain, and to 0.01 at each strain of the series. DD-r²SCAN and r²SCAN each moved the atoms again, without strain. Each method has its own lattice and elastic constants, and its cutoff's middle is 510 eV in HSE06, 570 eV in DD-r²SCAN and 570 eV in r²SCAN. DD-r²SCAN is a dielectric-dependent global hybrid on r²SCAN, whose 23.6% of exact exchange is the inverse of r²SCAN's optical permittivity. G₀W₀ gives only the slope of the host's gap, on r²SCAN's orbitals and lattice and among 6×6×2 k-points, and warned that its gap or screening isn't converged. Each relaxed cell was searched for lower electronic states. A strained one starts from the unstrained structure and magnetic order, so another form may come lower under strain. Dipoles come from the stress less the perfect supercell's, averaged over the defect's own symmetry. Charged formation energies have Kumagai and Oba's correction, with r²SCAN's static permittivity and its slope in the strain. Their dipoles take the band edge's own slope, in place of the program's estimated offset.", "known_error": "Against measurements, and as a share of their mean size, HSE06 missed the volumes of 12 dopants in Si, Ge, GaAs and diamond by 20% on average, the pressure shifts of 16 levels in Si, Ge, GaAs and InP by 19%, and the traceless dipoles of 6 defects in Si and diamond by 26%, with every clear sign right. Most of those levels' shifts are largely the band's own. No other host was checked, and so no oxide or nitride.", "definitions": "Strain and stress are positive in tension. The conventional cell's a lies along x and its b in the plane of x and y, and tensors are listed as xx, yy, zz, yz, xz and xy. The elastic dipole is minus the formation energy's slope in the strain, with the atoms' chemical potentials fixed. The relaxation volume is that energy's slope in the pressure, where 1 Å³ is 6.24 meV/GPa. It's the crystal's change of volume at a fixed number of sites. An atom's listed neighbours are only its nearest, and may leave out bonds that are over about a tenth longer. A charged defect's values depend on where its electrons go, and have the Fermi level tied to the valence band's top unless they name the conduction band. Where a strain splits either edge, dipoles and slopes take its mean, while the series takes the highest valence state and the lowest conduction one. Under biaxial strain the crystal is a film on the named plane with a free face, and under uniaxial stress a bar along the named direction with free sides, both by linear elasticity. Slopes are for the printed orientation under each equivalent plane or direction. The series takes at each sign the one that lowers the energy most, as if the defect could turn. Each charge is oriented and turned by itself, so the difference of two charges' printed slopes needn't be a level's. The values hold only for the printed form and its copies under the host's symmetry. Any form on an unlike site or along an unlike bond (basal instead of along c, or the reverse) wasn't strained, though it can lie close in energy and have slopes of the other sign.", "notes": [], "host_crystal": {"space_group": "P6_3mc", "a_b_c_Å": {"HSE06": [3.105, 3.105, 4.968], "DD-r²SCAN": [3.094, 3.094, 4.951], "r²SCAN": [3.107, 3.107, 4.979]}, "volume_per_atom_Å3": {"HSE06": 10.37, "DD-r²SCAN": 10.26, "r²SCAN": 10.41}, "bulk_modulus_GPa": {"HSE06": 212, "DD-r²SCAN": 220, "r²SCAN": 210}, "elastic_constants_in_HSE06_GPa": {"C11": 406, "C12": 140, "C13": 110, "C33": 381, "C44": 123, "C66": 133}, "band_gap_eV": {"HSE06": 5.62, "DD-r²SCAN": 6.79, "r²SCAN": 4.91}, "gap_under_pressure_meV_per_GPa": {"HSE06": 43.7, "DD-r²SCAN": 43.8, "r²SCAN": 42.1, "G₀W₀": 47.5}, "dipole_to_add_per_unit_charge_for_the_conduction_band_in_HSE06_eV": [12.2, 12.2, 4.4, 0.0, 0.0, 0.0]}, "states": [{"charge": 1, "net_spin_μB": 0, "structure_in_HSE06": {"point_group_within_0.1_Å": "m", "in_words": "One O has 3 Al at 1.92 to 1.94 Å and 1 Ga at 2.08 Å, and lies on a site of N, which in the perfect crystal has 4 neighbours at a mean 1.89 Å. One Ga has 3 N at 1.89 to 1.91 Å and 1 O at 2.08 Å, and lies on a site of Al, which in the perfect crystal has 4 neighbours at a mean 1.89 Å.", "nearest_atoms_Å": ["Ga -0.85 0.49 0.33", "O 0.85 -0.49 -0.33", "N -0.75 2.27 -0.31", "N -2.34 -0.48 -0.31", "N -0.75 0.43 2.24", "Al 2.40 0.46 0.30", "Al 0.80 -2.31 0.30", "Al 0.80 -0.46 -2.27"]}, "Bader_charges_and_volumes_in_HSE06": "O -1.70 e and 14.1 Å³; Ga +1.70 e and 8.9 Å³; the perfect host's Al +2.48 e and 3.7 Å³; the perfect host's N -2.48 e and 17.0 Å³", "elastic_dipole_eV": {"HSE06": [-1.7, -1.9, 7.5, 0.1, -0.1, -0.2], "DD-r²SCAN": [-2.0, -2.3, 7.4, 0.1, -0.1, -0.2], "r²SCAN": [-1.6, -1.8, 7.7, 0.1, -0.1, -0.2]}, "relaxation_volume_Å3": {"HSE06": 1.3, "DD-r²SCAN": 1.1, "r²SCAN": 1.4}, "relaxation_volume_with_the_Fermi_level_at_the_conduction_band_Å3": {"HSE06": 8.3, "DD-r²SCAN": 8.1, "r²SCAN": 8.1}, "slopes_of_the_formation_energy": {"meV_per_%_of_biaxial_strain": {"(0 0 1)": {"HSE06": 79, "DD-r²SCAN": 85, "r²SCAN": 77}}, "meV_per_%_of_strain_under_uniaxial_stress": {"[1 0 0], [0 1 0]": {"HSE06": 26, "DD-r²SCAN": 29, "r²SCAN": 26}, "[1 1 0]": {"HSE06": 31, "DD-r²SCAN": 33, "r²SCAN": 31}}}}, {"charge": -1, "net_spin_μB": 0, "structure_in_HSE06": {"point_group_within_0.1_Å": "m", "in_words": "One O lies between the sites, with 3 Al at 1.76 to 1.82 Å. One Ga has 3 N at 2.03 to 2.05 Å, and lies 0.19 Å from a site of Al, which in the perfect crystal has 4 neighbours at a mean 1.89 Å. A site of N, which in the perfect crystal has 4 neighbours at a mean 1.89 Å, is empty, with 1 Ga at 1.81 Å, 2 Al at 1.82 to 1.86 Å and 1 Al at 2.07 Å from its middle.", "nearest_atoms_Å": ["Ga -1.18 0.71 0.63", "O 0.93 -0.56 -0.54", "Al 0.33 -0.20 -2.15", "Al 1.75 0.71 0.48", "Al 0.28 -1.92 0.47", "N -1.40 0.81 2.65", "N -1.34 2.61 -0.09", "N -2.90 -0.14 -0.08"]}, "Bader_charges_and_volumes_in_HSE06": "O -1.81 e and 12.9 Å³; Ga +0.63 e and 14.9 Å³", "elastic_dipole_eV": {"HSE06": [12.8, 10.1, 4.1, 1.9, -3.2, -2.3], "DD-r²SCAN": [13.0, 10.1, 4.1, 2.1, -3.6, -2.5], "r²SCAN": [12.6, 9.8, 4.0, 2.0, -3.4, -2.3]}, "relaxation_volume_Å3": {"HSE06": 6.6, "DD-r²SCAN": 6.3, "r²SCAN": 6.5}, "relaxation_volume_with_the_Fermi_level_at_the_conduction_band_Å3": {"HSE06": -0.4, "DD-r²SCAN": -0.7, "r²SCAN": -0.3}, "slopes_of_the_formation_energy": {"meV_per_%_of_biaxial_strain": {"(0 0 1)": {"HSE06": -205, "DD-r²SCAN": -208, "r²SCAN": -202}}, "meV_per_%_of_strain_under_uniaxial_stress": {"[1 0 0], [0 1 0]": {"HSE06": -90, "DD-r²SCAN": -92, "r²SCAN": -90}, "[1 1 0]": {"HSE06": -39, "DD-r²SCAN": -37, "r²SCAN": -37}}}}], "levels": [{"transition": "(+1/-1)", "above_the_valence_band_eV": {"HSE06": 4.56, "DD-r²SCAN": 5.17, "r²SCAN": 3.98}, "growth_of_its_distance_from_the_valence_band_meV_per_GPa": {"HSE06": 16, "DD-r²SCAN": 17, "r²SCAN": 16}, "growth_of_its_distance_from_the_conduction_band_meV_per_GPa": {"HSE06": 27, "DD-r²SCAN": 27, "r²SCAN": 26}}], "agreement_of_the_methods": "Each of the defect's volumes and slopes has 3 methods. Of the 11 that aren't close to zero, they agree on every sign, and their range is a median 4% of the largest size. They agree on the order of the charges' volumes.", "series_in_HSE06": {"hydrostatic_pressure": {"volume_change_%": [-1.5, 0.0, 1.5], "pressure_GPa": [3.27, 0.0, -3.08], "band_gap_eV": [5.761, 5.623, 5.485], "charge_+1": {"change_in_formation_energy_meV": [27, 0, -26], "the_same_at_the_conduction_band_meV": [165, 0, -164], "mean_distance_from_O_to_its_3_nearest_Al_Å": [1.916, 1.927, 1.937], "mean_distance_from_Ga_to_its_3_nearest_N_Å": [1.891, 1.899, 1.907]}, "charge_-1": {"change_in_formation_energy_meV": [128, 0, -130], "mean_distance_from_O_to_its_3_nearest_Al_Å": [1.792, 1.799, 1.806], "mean_distance_from_Ga_to_its_3_nearest_N_Å": [2.029, 2.042, 2.056]}, "(+1/-1)_above_the_valence_band_eV": [4.612, 4.562, 4.51]}, "biaxial_strain_on_(0 0 1)": {"strain_%": [-2.0, -1.0, 0.0, 1.0, 2.0], "stress_GPa": [-10.51, -5.05, 0.0, 4.65, 8.92], "volume_change_per_unit_strain": 1.42, "band_gap_eV": [6.014, 5.84, 5.623, 5.405, 5.189], "rise_of_the_valence_top_beyond_its_mean_slope_meV": [28, -2, 0, -4, -15], "charge_+1": {"change_in_formation_energy_meV": [-138, -83, 0, 72, 133], "the_same_at_the_conduction_band_meV": [254, 135, 0, -146, -301], "mean_distance_from_O_to_its_3_nearest_Al_Å": [1.91, 1.918, 1.927, 1.935, 1.942], "mean_distance_from_Ga_to_its_3_nearest_N_Å": [1.885, 1.892, 1.899, 1.906, 1.912]}, "charge_-1": {"change_in_formation_energy_meV": [315, 191, 0, -215, -451], "mean_distance_from_O_to_its_3_nearest_Al_Å": [1.794, 1.796, 1.799, 1.802, 1.806], "mean_distance_from_Ga_to_its_3_nearest_N_Å": [2.012, 2.027, 2.042, 2.059, 2.076]}, "(+1/-1)_above_the_valence_band_eV": [4.788, 4.699, 4.562, 4.418, 4.27]}, "uniaxial_stress_along_[1 0 0]_unless_another_is_named": {"strain_%": [-1.0, 0.0, 1.0], "stress_GPa": [-3.53, 0.0, 3.35], "volume_change_per_unit_strain": 0.51, "band_gap_eV": [5.698, 5.623, 5.544], "charge_+1": {"direction": ["[1 1 0]", null, "[1 0 0]"], "change_in_formation_energy_meV": [-32, 0, 25], "the_same_at_the_conduction_band_meV": [44, 0, -54], "mean_distance_from_O_to_its_3_nearest_Al_Å": [1.921, 1.927, 1.928], "mean_distance_from_Ga_to_its_3_nearest_N_Å": [1.895, 1.899, 1.901]}, "charge_-1": {"direction": ["[1 1 0]", null, "[1 0 0]"], "change_in_formation_energy_meV": [36, 0, -94], "mean_distance_from_O_to_its_3_nearest_Al_Å": [1.794, 1.799, 1.798], "mean_distance_from_Ga_to_its_3_nearest_N_Å": [2.038, 2.042, 2.047]}, "(+1/-1)_above_the_valence_band_eV": [4.596, 4.562, 4.502]}}, "run_times": ["HSE06 relaxation and search for lower states of the perfect supercell, in the DFT code (160 atoms): 27 s on one H200.", "HSE06 relaxation and search for lower states, in the DFT code, 2 runs (160 atoms): 27 to 33 s each on one H100.", "HSE06 relaxations and searches for lower states under strain of the perfect supercell, in the DFT code, 4 runs (160 atoms): 36 to 61 s each on one H200.", "HSE06 relaxations and searches for lower states under strain, in the DFT code, 2 runs (160 atoms): 145 to 204 s each on one H100.", "DD-r²SCAN relaxation and search for lower states of the perfect supercell, in the DFT code (160 atoms): 27 s on one H200.", "DD-r²SCAN relaxation and search for lower states, in the DFT code, 2 runs (160 atoms): 36 to 42 s each on one H100.", "r²SCAN relaxation and search for lower states of the perfect supercell, in the DFT code (160 atoms): 79 s on 8 vCPUs (AMD EPYC).", "r²SCAN relaxation and search for lower states, in the DFT code, 2 runs (160 atoms): 106 to 187 s each on 8 vCPUs (AMD EPYC)."]}